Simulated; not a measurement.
{"material": "Fdd2 PtF₄(100) on P4/nmm PbClF(001)", "family": "junctions of semiconductors and insulators", "design": {"substrate": "PbClF", "film": "PtF4", "fit": 1}, "method": "One abrupt interface between two stoichiometric slabs in vacuum, at 0 K, with the film strained to the substrate. Indices are on the axes of each space group's standard setting. Each crystal was relaxed beforehand in r²SCAN+rVV10 in VASP. The learned potential PET-MAD ranked its faces and endings, and with D3 chose the arrangement, and but for magnetic metals and some other magnets set the film's thinning and inner displacements and each slab's far face, which DFT holds as they are. r²SCAN+rVV10 in our DFT code (PAW, 480 eV, dipole correction) relaxed up to 6 Å on each side of the interface, and the same atoms of each slab alone, for up to three pairs of endings. The values are those of the pair with the highest work of separation less the cost of its two cuts, which is the potential's less what the bare slabs gain in DFT. Band edges are those of the unstrained bulk crystals in HSE06, plus any spin–orbit shift, lined up by the atoms' potentials in each slab's middle, and followed to the interface along any field there. The spin–orbit shifts of PbClF are HSE06's own, on that build. They're how far the whole zone's edges move, against the mean potential, when the coupling is turned on. The spin–orbit shifts of PtF₄ are from r²SCAN in VASP.", "check_against_measurements": {"summary": "The valence offsets were compared with published measurements on 103 pairs, whatever face was measured, and the conduction offsets on 40, many of them derived from measured gaps. They were 0.91 and 0.93 eV off (root mean square). Half of the valence offsets were within 0.38 eV, but 19 missed by over 1 eV, and the worst by 3.9 eV. Sorted afterwards, those with a face that is said to be made neutral by a partly filled plane, or with a warning of a field, did no better than predicting no change, and those with a gap of over 6 eV were about 1.2 eV off. The work and the dipole are unchecked. About a fifth of the library was added after this comparison: most of its magnets, ordered alloys and semimetals, every crystal of over 24 atoms, and those with Pr, Nd or a noble gas.", "properties": {"valence offset": {"bar": "missed, with a mean error in a change of 0.92 eV, against a bar of 0.35 and 1.76 for predicting no change", "least_change_taken_as_resolved": "0.95 eV"}, "conduction offset": {"bar": "missed, with a mean error in a change of 0.70 eV, against a bar of 0.35 and 1.42 for predicting no change", "least_change_taken_as_resolved": "0.95 eV"}}}, "warnings": ["Nothing tests how far the two crystals would react in time, or whether this interface could be grown. Other faces, endings or oxygen contents can give very different values."], "caution": "Some of these results are doubtful; see the notes after them.", "substrate": {"formula": "PbClF", "space_group": "P4/nmm", "lattice_lengths_A": [4.088, 4.088, 7.194], "face": "(001)", "cells_in_the_ending": 1, "outer_planes_before_relaxing": "Cl, Pb at 1.0 Å, F₂ at 2.5 Å", "on_the_relaxed_bare_face": "each element's outermost atom lies at a depth of 0.0 Å for Cl, 1.1 Å for Pb and 2.6 Å for F", "hse06_gap_eV": 4.19, "r2scan_rvv10_gap_without_spin_orbit_coupling_eV": 3.88, "spin_orbit_coupling_included": true, "bare_ionisation_energy_eV": 8.15, "bare_electron_affinity_eV": 3.96}, "film": {"formula": "PtF4", "space_group": "Fdd2", "lattice_lengths_A": [9.236, 9.595, 5.534], "face": "(100)", "cells_in_the_ending": 1, "outer_planes_before_relaxing": "F₂, Pt at 1.2 Å, F₄ at 2.3 Å (the cut goes through a plane of F₄, and leaves it partly filled, with F₂)", "on_the_relaxed_bare_face": "each element's outermost atom lies at a depth of 0.0 Å for F and 1.3 Å for Pt", "note": "The lattice lengths are the unstrained crystal's, and the bare levels the strained film's.", "hse06_gap_eV": 3.3, "r2scan_rvv10_gap_without_spin_orbit_coupling_eV": 1.82, "spin_orbit_coupling_included": true, "bare_ionisation_energy_eV": 11.63, "bare_electron_affinity_eV": 8.33}, "fit": "3 cells of PtF₄(100) on 5 of PbClF(001), with [01-1] along [110], in 83.5 Å² and 210 atoms; the film is strained by +4.4% and +0.5% in the plane and −2.0% along its normal", "values": {"valence_offset_eV": -0.92, "conduction_offset_eV": -1.8, "work_of_separation_J_per_m2": 0.72, "shortest_distance_across_A": 2.29, "interface_dipole_eV": 2.57, "alignment": "staggered (type II), with the lower conduction edge in PtF₄ and the higher valence edge in PbClF"}, "standard_errors": {}, "definitions": {"valence_offset_eV": "The film's valence edge less the substrate's.", "conduction_offset_eV": "The film's conduction edge less the substrate's.", "work_of_separation_J_per_m2": "The energy to part the interface into two relaxed slabs, with the film still strained.", "shortest_distance_across_A": "The shortest distance between an atom of the substrate and one of the film.", "interface_dipole_eV": "How far joining raises the film's levels against the substrate's, from where a common vacuum level puts them."}, "search": ["the learned potential PET-MAD, with D3's dispersion, relaxed 32 placings, and has a work of separation of 0.77 J/m² for this one", "PbClF ends, before relaxing and in one cell of its face, in Cl, Pb at 1.0 Å, F₂ at 2.5 Å", "PtF₄ ends, before relaxing and in one cell of its face, in F₂, Pt at 1.2 Å, F₄ at 2.3 Å (the cut goes through a plane of F₄, and leaves it partly filled, with F₂)"], "other_endings": [], "bonding": "shortest distance across 2.29 Å (Pt–Cl, the film's atom first); contacts within 1.17 times their covalent radii and 0.7 Å of both atoms' shortest: Pt–Cl 2.4 per nm² at 2.29–2.32 Å", "structure": {"cell_A": [[4.088, 4.088, 0.0], [-12.263, 8.175, 0.0], [0.0, 0.0, 53.76]], "symbols": "Cl Pb F F Pb Cl Cl Pb F F Pb Cl Cl Pb F F Pb Cl Cl Pb F F Pb Cl Cl Pb F F Pb Cl Cl Pb F F Pb Cl Cl Pb F F Pb Cl Cl Pb F F Pb Cl Cl Pb F F Pb Cl Cl Pb F F Pb Cl Cl Pb F F Pb Cl Cl Pb F F Pb Cl Cl Pb F F Pb Cl Cl Pb F F Pb Cl Cl Pb F F Pb Cl F F Pt F F F F Pt F F F F Pt F F F F Pt F F F F Pt F F F F Pt F F F F Pt F F F F Pt F F F F Pt F F F F Pt F F F F Pt F F F F Pt F F F F Pt F F F F Pt F F F F Pt F F F F Pt F F F F Pt F F F F Pt F F F F Pt F F F F Pt F F F F Pt F F F F Pt F F F F Pt F F F F Pt F F", "substrate_atoms": 90, "positions_from_the_learned_potential_A": [[-6.13, 8.18, 7.21], [-8.18, 10.21, 8.3], [-8.17, 8.18, 9.8], [-6.13, 10.22, 9.79], [-6.13, 8.18, 11.28], [-8.18, 10.22, 12.34], [-6.13, 8.18, 14.49], [-8.18, 10.22, 15.53], [-8.18, 8.18, 17.01], [-6.13, 10.22, 17.01], [-6.13, 8.18, 18.49], [-8.18, 10.22, 19.54], [-6.13, 8.18, 21.68], [-8.21, 10.24, 22.7], [-8.15, 8.18, 24.07], [-6.14, 10.19, 24.1], [-6.21, 8.24, 25.7], [-8.25, 10.07, 26.58], [-2.04, 4.09, 7.21], [-4.09, 6.12, 8.3], [-4.09, 4.09, 9.8], [-2.04, 6.14, 9.79], [-2.04, 4.09, 11.28], [-4.09, 6.13, 12.34], [-2.04, 4.09, 14.49], [-4.09, 6.13, 15.53], [-4.09, 4.09, 17.01], [-2.04, 6.13, 17.01], [-2.04, 4.09, 18.49], [-4.09, 6.13, 19.54], [-2.04, 4.09, 21.68], [-4.07, 6.08, 22.86], [-4.1, 4.09, 24.47], [-2.06, 6.12, 24.42], [-1.97, 4.02, 25.86], [-4.82, 6.09, 27.73], [-6.13, 4.09, 7.21], [-8.18, 6.12, 8.3], [-4.09, 8.18, 9.8], [-6.13, 6.14, 9.79], [-6.13, 4.09, 11.28], [-8.18, 6.13, 12.34], [-2.04, 8.18, 14.49], [-8.18, 6.13, 15.53], [-4.09, 8.18, 17.01], [-6.13, 6.13, 17.01], [-2.04, 8.18, 18.49], [-8.18, 6.13, 19.54], [-2.04, 8.18, 21.68], [-8.16, 6.1, 22.78], [-4.03, 8.08, 24.26], [-6.04, 6.04, 24.28], [-2.22, 8.27, 25.96], [-8.12, 6.25, 26.43], [-10.21, 8.18, 7.21], [-0.01, 2.04, 8.3], [0.0, 0.01, 9.8], [2.05, 2.05, 9.79], [-10.22, 8.18, 11.28], [-0.0, 2.04, 12.34], [-10.22, 8.18, 14.49], [-0.0, 2.04, 15.53], [0.0, 0.0, 17.01], [2.04, 2.04, 17.01], [-10.22, 8.18, 18.49], [-0.0, 2.04, 19.54], [-10.22, 8.18, 21.68], [0.0, 2.05, 22.9], [4.02, 4.06, 24.15], [2.07, 2.1, 24.14], [-10.18, 8.14, 25.66], [0.12, 1.98, 26.38], [2.05, 4.09, 7.21], [-0.01, 6.12, 8.3], [0.0, 4.09, 9.8], [-2.04, 2.05, 9.79], [2.04, 4.09, 11.28], [-0.0, 6.13, 12.34], [2.04, 4.09, 14.49], [-0.0, 6.13, 15.53], [-0.0, 4.09, 17.01], [-2.04, 2.04, 17.01], [2.04, 4.09, 18.49], [-0.0, 6.13, 19.54], [2.04, 4.09, 21.68], [-0.03, 6.16, 22.92], [-0.04, 4.21, 24.37], [-2.15, 2.12, 24.38], [2.21, 3.97, 25.98], [0.07, 4.46, 28.13], [-7.07, 11.47, 46.55], [-8.3, 6.55, 46.51], [-8.44, 11.31, 45.28], [-6.63, 7.36, 44.26], [-7.15, 10.3, 44.07], [-4.52, 9.6, 44.02], [-9.27, 8.21, 44.06], [-9.74, 6.78, 42.93], [-10.84, 7.87, 41.86], [-6.13, 9.22, 41.82], [-8.17, 7.19, 41.8], [-8.8, 9.88, 41.78], [-7.69, 8.84, 40.68], [-7.18, 10.26, 39.55], [-6.48, 7.63, 39.56], [-9.21, 8.31, 39.54], [-4.45, 9.58, 39.53], [-10.41, 9.52, 38.41], [-6.03, 9.16, 37.24], [-10.9, 7.86, 37.31], [-8.85, 9.91, 37.26], [-8.08, 7.11, 37.33], [-8.37, 11.56, 36.16], [-6.5, 7.53, 35.03], [-7.16, 10.36, 35.03], [-4.44, 9.67, 35.01], [-9.22, 8.22, 35.0], [-9.73, 6.79, 33.88], [-10.84, 7.82, 32.78], [-6.17, 9.29, 32.68], [-8.14, 7.24, 32.72], [-8.86, 9.92, 32.42], [-7.69, 8.78, 31.47], [-7.38, 10.21, 30.09], [-6.5, 7.46, 30.4], [-9.13, 7.98, 30.35], [-4.71, 9.38, 30.41], [-10.99, 8.09, 29.53], [-6.07, 8.76, 28.12], [-10.03, 7.45, 28.01], [-0.26, 4.66, 46.55], [2.6, 3.82, 46.51], [-1.63, 4.5, 45.28], [0.18, 0.54, 44.26], [-0.34, 3.49, 44.07], [2.29, 2.79, 44.02], [1.63, 5.48, 44.06], [1.16, 4.06, 42.93], [0.06, 5.15, 41.86], [0.68, 2.4, 41.82], [2.73, 4.47, 41.8], [-1.98, 3.07, 41.78], [-0.88, 2.02, 40.68], [-0.37, 3.45, 39.55], [0.33, 0.82, 39.56], [1.69, 5.59, 39.54], [2.36, 2.77, 39.53], [-3.6, 2.7, 38.41], [0.78, 2.35, 37.24], [0.0, 5.14, 37.31], [-2.04, 3.09, 37.26], [2.82, 4.39, 37.33], [-1.56, 4.75, 36.16], [0.31, 0.72, 35.03], [-0.35, 3.55, 35.03], [2.37, 2.86, 35.01], [1.68, 5.49, 35.0], [1.17, 4.07, 33.88], [0.08, 5.12, 32.77], [0.64, 2.42, 32.79], [2.7, 4.47, 32.78], [-2.07, 3.28, 32.54], [-0.95, 2.04, 31.68], [-0.37, 3.39, 30.52], [0.22, 0.55, 31.04], [1.63, 5.57, 30.5], [-10.57, 9.84, 28.97], [0.47, 6.48, 29.12], [3.68, 4.01, 28.63], [-2.17, 2.5, 27.85], [-5.71, 6.02, 46.55], [-2.85, 5.18, 46.51], [-7.08, 5.86, 45.28], [-1.18, 6.0, 44.26], [-5.79, 4.85, 44.07], [-3.16, 4.15, 44.02], [-3.82, 6.85, 44.06], [-4.29, 5.42, 42.93], [-5.39, 6.51, 41.86], [-4.77, 3.77, 41.82], [-2.72, 5.83, 41.8], [-3.35, 8.52, 41.78], [-2.24, 7.47, 40.68], [-5.82, 4.81, 39.55], [-1.03, 6.27, 39.56], [-3.76, 6.95, 39.54], [-3.09, 4.13, 39.53], [-4.96, 8.15, 38.41], [-4.67, 3.71, 37.24], [-5.45, 6.5, 37.31], [-3.4, 8.54, 37.26], [-2.63, 5.75, 37.33], [-7.01, 6.11, 36.16], [-1.05, 6.17, 35.03], [-5.8, 4.91, 35.03], [-3.08, 4.22, 35.01], [-3.77, 6.85, 35.0], [-4.28, 5.43, 33.88], [-5.38, 6.47, 32.77], [-4.71, 3.78, 32.74], [-2.69, 5.8, 32.75], [-3.27, 8.48, 32.72], [-2.17, 7.42, 31.62], [-5.79, 4.76, 30.49], [-1.05, 6.22, 30.39], [-3.69, 6.8, 30.52], [-3.16, 4.13, 29.82], [-4.86, 7.84, 29.29], [-4.67, 3.13, 27.67], [-3.26, 8.28, 28.31]], "relaxed_positions_A": [[-6.13, 8.18, 7.21], [-8.18, 10.21, 8.3], [-8.17, 8.18, 9.8], [-6.13, 10.22, 9.79], [-6.13, 8.18, 11.28], [-8.18, 10.22, 12.34], [-6.13, 8.18, 14.49], [-8.18, 10.22, 15.53], [-8.18, 8.18, 17.01], [-6.13, 10.22, 17.01], [-6.13, 8.18, 18.49], [-8.18, 10.22, 19.54], [-6.13, 8.18, 21.68], [-8.18, 10.21, 22.63], [-8.17, 8.18, 24.05], [-6.14, 10.2, 24.06], [-6.23, 8.25, 25.66], [-8.27, 10.1, 26.55], [-2.04, 4.09, 7.21], [-4.09, 6.12, 8.3], [-4.09, 4.09, 9.8], [-2.04, 6.14, 9.79], [-2.04, 4.09, 11.28], [-4.09, 6.13, 12.34], [-2.04, 4.09, 14.49], [-4.09, 6.13, 15.53], [-4.09, 4.09, 17.01], [-2.04, 6.13, 17.01], [-2.04, 4.09, 18.49], [-4.09, 6.13, 19.54], [-2.04, 4.09, 21.68], [-4.07, 6.1, 22.77], [-4.11, 4.08, 24.42], [-2.04, 6.13, 24.38], [-1.94, 4.0, 25.74], [-4.88, 6.16, 27.75], [-6.13, 4.09, 7.21], [-8.18, 6.12, 8.3], [-4.09, 8.18, 9.8], [-6.13, 6.14, 9.79], [-6.13, 4.09, 11.28], [-8.18, 6.13, 12.34], [-2.04, 8.18, 14.49], [-8.18, 6.13, 15.53], [-4.09, 8.18, 17.01], [-6.13, 6.13, 17.01], [-2.04, 8.18, 18.49], [-8.18, 6.13, 19.54], [-2.04, 8.18, 21.68], [-8.17, 6.11, 22.72], [-4.02, 8.07, 24.25], [-6.01, 6.03, 24.25], [-2.18, 8.26, 25.79], [-8.15, 6.23, 26.37], [-10.21, 8.18, 7.21], [-0.01, 2.04, 8.3], [0.0, 0.01, 9.8], [2.05, 2.05, 9.79], [-10.22, 8.18, 11.28], [0.0, 2.04, 12.34], [-10.22, 8.18, 14.49], [0.0, 2.04, 15.53], [0.0, 0.0, 17.01], [2.04, 2.04, 17.01], [-10.22, 8.18, 18.49], [0.0, 2.04, 19.54], [-10.22, 8.18, 21.68], [0.01, 2.03, 22.74], [4.02, 4.06, 24.09], [2.05, 2.08, 24.09], [-10.21, 8.14, 25.57], [0.08, 1.96, 26.41], [2.05, 4.09, 7.21], [-0.01, 6.12, 8.3], [0.0, 4.09, 9.8], [-2.04, 2.05, 9.79], [2.04, 4.09, 11.28], [0.0, 6.13, 12.34], [2.04, 4.09, 14.49], [0.0, 6.13, 15.53], [0.0, 4.09, 17.01], [-2.04, 2.04, 17.01], [2.04, 4.09, 18.49], [0.0, 6.13, 19.54], [2.04, 4.09, 21.68], [-0.03, 6.16, 22.8], [-0.04, 4.18, 24.28], [-2.15, 2.11, 24.3], [2.17, 3.96, 25.72], [0.15, 4.6, 28.03], [-7.06, 11.5, 46.49], [-8.29, 6.57, 46.46], [-8.43, 11.34, 45.23], [-6.62, 7.38, 44.21], [-7.14, 10.32, 44.02], [-4.51, 9.62, 43.97], [-9.26, 8.23, 44.01], [-9.73, 6.81, 42.88], [-10.83, 7.9, 41.81], [-6.12, 9.24, 41.77], [-8.16, 7.22, 41.75], [-8.78, 9.91, 41.73], [-7.68, 8.86, 40.63], [-7.17, 10.28, 39.5], [-6.47, 7.66, 39.51], [-9.2, 8.34, 39.49], [-4.44, 9.61, 39.48], [-10.4, 9.54, 38.36], [-6.02, 9.18, 37.18], [-10.89, 7.89, 37.26], [-8.84, 9.93, 37.21], [-8.07, 7.14, 37.28], [-8.36, 11.59, 36.11], [-6.49, 7.56, 34.98], [-7.15, 10.38, 34.98], [-4.43, 9.7, 34.96], [-9.21, 8.24, 34.95], [-9.72, 6.82, 33.83], [-10.82, 7.84, 32.72], [-6.18, 9.3, 32.67], [-8.12, 7.25, 32.68], [-8.85, 9.92, 32.43], [-7.68, 8.8, 31.46], [-7.39, 10.21, 30.11], [-6.53, 7.5, 30.39], [-9.08, 8.02, 30.33], [-4.76, 9.44, 30.43], [-10.96, 8.1, 29.52], [-6.1, 8.82, 28.13], [-10.01, 7.43, 28.03], [-0.25, 4.69, 46.49], [2.61, 3.85, 46.46], [-1.62, 4.52, 45.23], [0.19, 0.57, 44.21], [-0.33, 3.51, 44.02], [2.3, 2.81, 43.97], [1.64, 5.51, 44.01], [1.17, 4.08, 42.88], [0.07, 5.17, 41.81], [0.7, 2.43, 41.77], [2.74, 4.49, 41.75], [-1.97, 3.09, 41.73], [-0.87, 2.05, 40.63], [-0.36, 3.47, 39.5], [0.34, 0.85, 39.51], [1.7, 5.61, 39.49], [2.38, 2.79, 39.48], [-3.59, 2.73, 38.36], [0.79, 2.37, 37.18], [0.01, 5.16, 37.26], [-2.03, 3.12, 37.21], [2.83, 4.41, 37.28], [-1.55, 4.77, 36.11], [0.33, 0.75, 34.98], [-0.34, 3.57, 34.98], [2.38, 2.89, 34.96], [1.69, 5.52, 34.95], [1.18, 4.09, 33.83], [0.09, 5.14, 32.73], [0.66, 2.47, 32.74], [2.72, 4.51, 32.74], [-2.06, 3.29, 32.56], [-0.94, 2.09, 31.65], [-0.4, 3.45, 30.49], [0.27, 0.64, 31.02], [1.65, 5.61, 30.5], [-10.54, 9.83, 28.96], [0.46, 6.57, 29.16], [3.71, 4.0, 28.67], [-2.16, 2.76, 27.99], [-5.7, 6.05, 46.49], [-2.84, 5.21, 46.46], [-7.07, 5.89, 45.23], [-1.17, 6.02, 44.21], [-5.78, 4.87, 44.02], [-3.15, 4.17, 43.97], [-3.81, 6.87, 44.01], [-4.28, 5.44, 42.88], [-5.38, 6.54, 41.81], [-4.75, 3.79, 41.77], [-2.71, 5.85, 41.75], [-3.33, 8.54, 41.73], [-2.23, 7.5, 40.63], [-5.81, 4.83, 39.5], [-1.02, 6.3, 39.51], [-3.75, 6.97, 39.49], [-3.07, 4.16, 39.48], [-4.95, 8.18, 38.36], [-4.66, 3.73, 37.18], [-5.44, 6.52, 37.26], [-3.39, 8.57, 37.21], [-2.62, 5.78, 37.28], [-7.0, 6.14, 36.11], [-1.04, 6.2, 34.98], [-5.79, 4.93, 34.98], [-3.07, 4.25, 34.96], [-3.76, 6.88, 34.95], [-4.27, 5.45, 33.83], [-5.38, 6.49, 32.73], [-4.72, 3.82, 32.71], [-2.69, 5.81, 32.71], [-3.29, 8.51, 32.71], [-2.2, 7.46, 31.6], [-5.85, 4.82, 30.49], [-1.09, 6.24, 30.41], [-3.71, 6.85, 30.5], [-3.26, 4.15, 30.05], [-4.88, 7.91, 29.28], [-4.73, 3.26, 27.8], [-3.3, 8.38, 28.33]], "largest_force_eV_per_A": 0.154}, "notes_on_the_results": {"warnings": ["Alone, the slab of PtF₄ has states deep in its gap, as a face that isn't fully reconstructed does. Its bare levels, the dipole and the work may therefore be far from a real surface's, and so may the line-up where the crystals hardly bond.", "The joined cell has rearranged, moving an atom of Cl in PbClF by 2.0 Å and an atom of F in PtF₄ by 2.8 Å, and another search could end elsewhere.", "The crystals have begun to react or mix, and the values include that. These atoms have lost at least half of their shortest bonds to their own crystal, and are bonded to the other: 1 Cl of PbClF (from Pb to Pt).", "Alone, the slab of PtF₄ has rearranged, moving an atom of F by 2.3 Å, much as in the joined cell. Its bare levels are that slab's, and the work is measured against it.", "The comparison with measurements had no search of the whole zone, and took every spin–orbit shift from r²SCAN, so it doesn't test how the edges of PbClF are found here."]}, "run_times": ["structure search with the learned potential PET-MAD and D3 (210 atoms): 856 s on 16 vCPUs (AMD EPYC).", "r²SCAN+rVV10 potentials and edges of a bulk crystal in our DFT code, 2 runs (6 to 10 atoms): 6 to 12 s each on 16 vCPUs (AMD EPYC).", "HSE06 band edges of a bulk crystal in our DFT code, 2 runs (6 to 10 atoms): 7 to 19 s each on 16 vCPUs (AMD EPYC).", "r²SCAN+rVV10 relaxation of a slab in our DFT code, 3 runs (90 to 210 atoms): 111 to 1,887 s each on 16 vCPUs (AMD EPYC, Intel Xeon).", "r²SCAN+rVV10 single point of a slab in our DFT code, 3 runs (90 to 210 atoms): 44 to 248 s each on 16 vCPUs (AMD EPYC, Intel Xeon).", "HSE06 band edges of PbClF, at listed points and over the zone, in our DFT code (6 atoms): 9 s on 16 vCPUs (AMD EPYC).", "HSE06 band edges of PbClF over the zone, without and with spin–orbit coupling, each started from r²SCAN, in our DFT code (6 atoms): 44 s on 16 vCPUs (Intel Xeon).", "HSE06 band edges of PtF₄, at listed points and over the zone, in our DFT code (10 atoms): 30 s on 16 vCPUs (Intel Xeon)."]}